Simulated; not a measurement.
{"series": "Single impacts of Ar on a rearranged form of bare β-Si₃N₄(0001), along the normal, aimed at a point 0.1 Å from the highest atom, which is N", "what_changes": "the impact's energy", "about": "These values are gathered from the members' own records, and the series may have further members that aren't given here. A pair of members is compared in the methods that have both. The methods disagree on it if two put it in opposite orders, each by more than any stated margin, and it's otherwise too close to tell if one is within that margin. Signs are counted likewise. A percentage is null where the mean size is within the margin. Agreement between methods doesn't show that they're right.", "quantities": [{"quantity": "the share of its energy that the projectile takes away, in %", "methods_and_checks": ["Each value is from one trajectory of a neutral atom into a slab at rest, by Born–Oppenheimer dynamics in VASP in the functional that is named. It hasn't been checked against measurements. The periodic cells are small, which can change what leaves and the damage. Such cells were tested against much larger ones with Ar, on a learned potential. Where either cell lost an atom off its top, both lost as many in about 70%. The counts of broken bonds differed by 28% of their mean. Bonds are judged by distance."], "members": [{"member": "15 eV", "note": "In r²SCAN: The Ar is reflected, and keeps 4.51 eV (30.1% of its energy). Nothing else leaves within 224 fs. No bond is left broken or new.", "r²SCAN": 30.1}, {"member": "25 eV", "note": "In r²SCAN: The Ar is reflected, and keeps 1.33 eV (5.3% of its energy). Nothing else leaves within 534 fs. No bond is left broken or new.", "r²SCAN": 5.3}, {"member": "35 eV", "note": "In r²SCAN: The Ar is reflected, and keeps 2.07 eV (5.9% of its energy). Nothing else leaves within 313 fs. The impact reaches the slab's back, so the slab wasn't relaxed. Its own record lists a doubt.", "r²SCAN": 5.9}, {"member": "50 eV", "note": "In r²SCAN: The Ar is reflected, and keeps 3.82 eV (7.6% of its energy). Nothing else leaves within 275 fs. The impact reaches the slab's back, so the slab wasn't relaxed. Its own record lists a doubt.", "r²SCAN": 7.6}, {"member": "75 eV", "note": "In r²SCAN: The Ar is reflected, and keeps 5.72 eV (7.6% of its energy). Knocked out through the back: N. The impact reaches the slab's back, so the slab wasn't relaxed. Its own record lists a doubt.", "r²SCAN": 7.6}]}, {"quantity": "the projectile's greatest depth beneath the host's highest atom, in Å", "methods_and_checks": ["Each value is from one trajectory of a neutral atom into a slab at rest, by Born–Oppenheimer dynamics in VASP in the functional that is named. It hasn't been checked against measurements."], "members": [{"member": "15 eV", "r²SCAN": -0.79}, {"member": "25 eV", "r²SCAN": -0.07}, {"member": "35 eV", "note": "Its own record lists a doubt.", "r²SCAN": 0.98}, {"member": "50 eV", "note": "Its own record lists a doubt.", "r²SCAN": 1.29}, {"member": "75 eV", "note": "Its own record lists a doubt.", "r²SCAN": 2.23}]}, {"quantity": "the greatest kinetic energy of any of the slab's atoms, in eV", "methods_and_checks": ["Each value is from one trajectory of a neutral atom into a slab at rest, by Born–Oppenheimer dynamics in VASP in the functional that is named. It hasn't been checked against measurements."], "members": [{"member": "15 eV", "r²SCAN": 6.52}, {"member": "25 eV", "r²SCAN": 11.52}, {"member": "35 eV", "note": "Its own record lists a doubt.", "r²SCAN": 10.93}, {"member": "50 eV", "note": "Its own record lists a doubt.", "r²SCAN": 21.69}, {"member": "75 eV", "note": "Its own record lists a doubt.", "r²SCAN": 40.15}]}, {"quantity": "the potential energy at the step with the greatest force on the projectile, in eV", "methods_and_checks": ["Single points in VASP on structures from one r²SCAN trajectory for each member, counted from the slab at rest and the projectile far away. All the methods share those structures, and what an impact leaves is partly chance, so their agreement doesn't make a jump between members a trend. No such energy has been checked against a measurement."], "members": [{"member": "15 eV", "r²SCAN": 5.98, "r²SCAN+rVV10": 5.86, "PBEsol": 5.48, "RPBE": 6.22}, {"member": "25 eV", "r²SCAN": 9.89, "r²SCAN+rVV10": 9.75, "PBEsol": 9.12, "RPBE": 10.05}, {"member": "35 eV", "note": "Its own record lists a doubt.", "r²SCAN": 10.21, "r²SCAN+rVV10": 10.08, "PBEsol": 9.37, "RPBE": 10.26}, {"member": "50 eV", "note": "Its own record lists a doubt.", "r²SCAN": 17.65, "r²SCAN+rVV10": 17.49, "PBEsol": 16.7, "RPBE": 18.03, "HSE06": 17.56}, {"member": "75 eV", "note": "Its own record lists a doubt.", "r²SCAN": 24.48, "r²SCAN+rVV10": 24.33, "PBEsol": 23.49, "RPBE": 24.92}], "agreement": {"margin": 0.2, "all methods": {"on_each_member's_sign": {"agree": 5, "disagree": 0}, "on_each_pair's_order": {"agree": 10, "disagree": 0}}, "r²SCAN+rVV10 against r²SCAN": {"on_each_member's_sign": {"agree": 5, "disagree": 0}, "on_each_pair's_order": {"agree": 10, "disagree": 0}, "mean_difference": -0.14, "mean_absolute_difference_as_percent_of_the_mean_size": 1.0, "mean_absolute_difference_in_changes_between_members_as_percent_of_their_mean_size": 0.2}, "PBEsol against r²SCAN": {"on_each_member's_sign": {"agree": 5, "disagree": 0}, "on_each_pair's_order": {"agree": 10, "disagree": 0}, "mean_difference": -0.81, "mean_absolute_difference_as_percent_of_the_mean_size": 5.9, "mean_absolute_difference_in_changes_between_members_as_percent_of_their_mean_size": 2.6}, "RPBE against r²SCAN": {"on_each_member's_sign": {"agree": 5, "disagree": 0}, "on_each_pair's_order": {"agree": 10, "disagree": 0}, "mean_difference": 0.254, "mean_absolute_difference_as_percent_of_the_mean_size": 1.9, "mean_absolute_difference_in_changes_between_members_as_percent_of_their_mean_size": 2.2}}}]}